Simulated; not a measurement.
{"material": "Pbcn MgTe₂O₅(110) on Pnnm FeAs₂(010)", "family": "junctions of semiconductors and insulators", "design": {"substrate": "FeAs2", "film": "MgTe2O5", "fit": 1}, "method": "One abrupt interface between two stoichiometric slabs in vacuum, at 0 K, with the film strained to the substrate. Indices are on the axes of each space group's standard setting. Each crystal was relaxed beforehand in r²SCAN+rVV10 in VASP. The learned potential PET-MAD ranked its faces and endings, and with D3 chose the arrangement, and but for magnetic metals and some other magnets set the film's thinning and inner displacements and each slab's far face, which DFT holds as they are. r²SCAN+rVV10 in our DFT code (PAW, 480 eV, dipole correction) relaxed up to 6 Å on each side of the interface, and the same atoms of each slab alone, for up to three pairs of endings. The values are those of the pair with the highest work of separation less the cost of its two cuts, which is the potential's less what the bare slabs gain in DFT. Band edges are those of the unstrained bulk crystals in HSE06, plus any spin–orbit shift from r²SCAN in VASP, lined up by the atoms' potentials in each slab's middle, and followed to the interface along any field there.", "check_against_measurements": {"summary": "The valence offsets were compared with published measurements on 103 pairs, whatever face was measured, and the conduction offsets on 40, many of them derived from measured gaps. They were 0.91 and 0.93 eV off (root mean square). Half of the valence offsets were within 0.38 eV, but 19 missed by over 1 eV, and the worst by 3.9 eV. Sorted afterwards, those with a face that is said to be made neutral by a partly filled plane, or with a warning of a field, did no better than predicting no change, and those with a gap of over 6 eV were about 1.2 eV off. The work and the dipole are unchecked. About a fifth of the library was added after this comparison: most of its magnets, ordered alloys and semimetals, every crystal of over 24 atoms, and those with Pr, Nd or a noble gas.", "properties": {"valence offset": {"bar": "missed, with a mean error in a change of 0.92 eV, against a bar of 0.35 and 1.76 for predicting no change", "least_change_taken_as_resolved": "0.95 eV"}, "conduction offset": {"bar": "missed, with a mean error in a change of 0.70 eV, against a bar of 0.35 and 1.42 for predicting no change", "least_change_taken_as_resolved": "0.95 eV"}}}, "warnings": ["FeAs₂ is taken to have no magnetic order, and so has no spin here, whether or not r²SCAN would give it a moment.", "Only those faces of MgTe₂O₅ that have small cells were tried, so it may have one of lower energy.", "Nothing tests how far the two crystals would react in time, or whether this interface could be grown. Other faces, endings or oxygen contents can give very different values."], "caution": "Some of these results are doubtful; see the notes after them.", "substrate": {"formula": "FeAs2", "space_group": "Pnnm", "lattice_lengths_A": [5.241, 5.952, 2.864], "face": "(010)", "cells_in_the_ending": 1, "outer_planes_before_relaxing": "As, Fe at 0.8 Å, As at 1.6 Å, As at 3.0 Å", "on_the_relaxed_bare_face": "each element's outermost atom lies at a depth of 0.0 Å for As and 1.0 Å for Fe", "hse06_gap_eV": 1.32, "r2scan_rvv10_gap_without_spin_orbit_coupling_eV": 0.52, "spin_orbit_coupling_included": true, "bare_ionisation_energy_eV": 5.92, "bare_electron_affinity_eV": 4.59}, "film": {"formula": "MgTe2O5", "space_group": "Pbcn", "lattice_lengths_A": [7.217, 10.587, 5.939], "face": "(110)", "cells_in_the_ending": 1, "outer_planes_before_relaxing": "Mg₂O₂, O₂ at 0.4 Å, Te₂O₂ at 1.2 Å, O₄ at 2.4 Å (the cut goes through a plane of Mg₂O₄, and leaves it partly filled, with Mg₂O₂)", "on_the_relaxed_bare_face": "each element's outermost atom lies at a depth of 0.0 Å for O, 0.6 Å for Mg and 0.9 Å for Te", "note": "The lattice lengths are the unstrained crystal's, and the bare levels the strained film's.", "hse06_gap_eV": 3.27, "r2scan_rvv10_gap_without_spin_orbit_coupling_eV": 2.68, "spin_orbit_coupling_included": true, "bare_ionisation_energy_eV": 6.49, "bare_electron_affinity_eV": 3.22}, "fit": "1 cell of MgTe₂O₅(110) on 5 of FeAs₂(010), with [001] along [101], in 75.0 Å² and 248 atoms; the film is strained by +3.1% and −4.3% in the plane and +0.3% along its normal", "values": {"valence_offset_eV": -0.43, "conduction_offset_eV": 1.51, "work_of_separation_J_per_m2": 0.72, "shortest_distance_across_A": 2.02, "interface_dipole_eV": 0.14, "alignment": "straddling (type I), with the lower conduction edge in FeAs₂ and the higher valence edge in FeAs₂"}, "standard_errors": {}, "definitions": {"valence_offset_eV": "The film's valence edge less the substrate's.", "conduction_offset_eV": "The film's conduction edge less the substrate's.", "work_of_separation_J_per_m2": "The energy to part the interface into two relaxed slabs, with the film still strained.", "shortest_distance_across_A": "The shortest distance between an atom of the substrate and one of the film.", "interface_dipole_eV": "How far joining raises the film's levels against the substrate's, from where a common vacuum level puts them."}, "search": ["the learned potential PET-MAD, with D3's dispersion, relaxed 32 placings, and has a work of separation of 0.79 J/m² for this one", "FeAs₂ ends, before relaxing and in one cell of its face, in As, Fe at 0.8 Å, As at 1.6 Å, As at 3.0 Å", "MgTe₂O₅ ends, before relaxing and in one cell of its face, in Mg₂O₂, O₂ at 0.4 Å, Te₂O₂ at 1.2 Å, O₄ at 2.4 Å (the cut goes through a plane of Mg₂O₄, and leaves it partly filled, with Mg₂O₂)"], "other_endings": [], "bonding": "shortest distance across 2.02 Å (O–Fe, the film's atom first); contacts within 1.17 times their covalent radii and 0.7 Å of both atoms' shortest: O–Fe 5.3 per nm² at 2.02–2.13 Å, Te–As 1.3 per nm² at 2.71 Å, Mg–As 1.3 per nm² at 2.74 Å", "structure": {"cell_A": [[2.864, 5.241, 0.0], [-11.454, 5.241, 0.0], [0.0, 0.0, 61.44]], "symbols": "As Fe As As Fe As As Fe As As Fe As As Fe As As Fe As As Fe As As Fe As As Fe As As Fe As As Fe As As Fe As As Fe As As Fe As As Fe As As Fe As As Fe As As Fe As As Fe As As Fe As As Fe As As Fe As As Fe As As Fe As As Fe As As Fe As As Fe As As Fe As As Fe As As Fe As As Fe As As Fe As As Fe As As Fe As As Fe As As Fe As As Fe As As Fe As As Fe As As Fe As O O Mg Mg O O Te Te O O O O O O Te Te Te Te O O O O O O Te Te O O Mg Mg O O O O Mg Mg O O Te Te O O O O O O Te Te Te Te O O O O O O Te Te O O Mg Mg O O O O Mg Mg O O Te Te O O O O O O Te Te Te Te O O O O O O Te Te O O Mg Mg O O O O Mg Mg O O Te Te O O O O O O Te Te Te Te O O O O O O Te Te O O Mg Mg O O", "substrate_atoms": 120, "positions_from_the_learned_potential_A": [[-8.59, 9.53, 6.83], [-7.16, 7.93, 7.78], [-8.59, 6.2, 8.47], [-7.16, 8.8, 9.86], [-8.59, 5.25, 10.64], [-7.16, 6.91, 11.46], [-8.59, 9.55, 12.78], [-7.16, 7.86, 13.6], [-8.59, 6.18, 14.42], [-7.16, 8.8, 15.76], [-8.59, 5.24, 16.58], [-7.16, 6.93, 17.39], [-8.59, 9.55, 18.73], [-7.16, 7.86, 19.55], [-8.59, 6.18, 20.37], [-7.16, 8.8, 21.71], [-8.59, 5.24, 22.53], [-7.16, 6.93, 23.35], [-8.59, 9.53, 24.65], [-7.17, 7.86, 25.48], [-8.61, 6.18, 26.3], [-7.2, 8.78, 27.66], [-8.63, 5.28, 28.44], [-7.23, 6.98, 29.33], [-8.59, 4.29, 6.83], [-4.3, 7.93, 7.78], [-5.72, 6.2, 8.47], [-7.16, 3.56, 9.86], [-5.72, 5.25, 10.64], [-4.29, 6.91, 11.46], [-8.59, 4.31, 12.78], [-4.3, 7.86, 13.6], [-5.73, 6.18, 14.42], [-7.16, 3.56, 15.76], [-5.73, 5.24, 16.58], [-4.3, 6.93, 17.39], [-8.59, 4.31, 18.73], [-4.3, 7.86, 19.55], [-5.73, 6.18, 20.37], [-7.16, 3.56, 21.71], [-5.73, 5.24, 22.53], [-4.3, 6.93, 23.35], [-8.6, 4.3, 24.68], [-4.3, 7.85, 25.48], [-5.75, 6.17, 26.3], [-7.22, 3.61, 27.55], [-5.85, 5.25, 28.43], [-4.35, 6.93, 29.04], [-5.72, 4.29, 6.83], [-4.3, 2.69, 7.78], [-2.86, 6.2, 8.47], [-4.29, 3.56, 9.86], [-2.86, 5.25, 10.64], [-1.43, 6.91, 11.46], [-5.73, 4.31, 12.78], [-4.3, 2.62, 13.6], [-2.86, 6.18, 14.42], [-4.3, 3.56, 15.76], [-2.86, 5.24, 16.58], [-1.43, 6.93, 17.39], [-5.73, 4.31, 18.73], [-4.3, 2.62, 19.55], [-2.86, 6.18, 20.37], [-4.3, 3.56, 21.71], [-2.86, 5.24, 22.53], [-1.43, 6.93, 23.35], [-5.73, 4.3, 24.67], [-4.29, 2.64, 25.48], [-2.83, 6.19, 26.33], [-4.25, 3.63, 27.62], [-2.74, 5.32, 28.51], [-1.29, 7.01, 29.21], [0.0, 4.29, 6.83], [1.43, 2.69, 7.78], [0.0, 0.96, 8.47], [1.43, 3.56, 9.86], [-11.45, 5.25, 10.64], [-10.02, 6.91, 11.46], [-0.0, 4.31, 12.78], [1.43, 2.62, 13.6], [-0.0, 0.94, 14.42], [1.43, 3.56, 15.76], [0.0, 0.0, 16.58], [-10.02, 6.93, 17.39], [-0.0, 4.31, 18.73], [1.43, 2.62, 19.55], [-0.0, 0.94, 20.37], [1.43, 3.56, 21.71], [0.0, 0.0, 22.53], [-10.02, 6.93, 23.35], [-0.0, 4.31, 24.68], [1.43, 2.62, 25.47], [-0.01, 0.94, 26.26], [1.45, 3.57, 27.6], [-0.02, 0.07, 28.32], [-10.1, 6.96, 29.21], [-2.86, 4.29, 6.83], [-1.43, 2.69, 7.78], [0.0, 6.2, 8.47], [-1.43, 3.56, 9.86], [0.0, 5.25, 10.64], [-1.43, 1.67, 11.46], [-2.86, 4.31, 12.78], [-1.43, 2.62, 13.6], [0.0, 6.18, 14.42], [-1.43, 3.56, 15.76], [-0.0, 5.24, 16.58], [-1.43, 1.69, 17.39], [-2.86, 4.31, 18.73], [-1.43, 2.62, 19.55], [0.0, 6.18, 20.37], [-1.43, 3.56, 21.71], [-0.0, 5.24, 22.53], [-1.43, 1.69, 23.35], [-2.85, 4.32, 24.69], [-1.44, 2.62, 25.48], [0.01, 6.18, 26.3], [-1.42, 3.54, 27.66], [0.04, 5.23, 28.42], [-1.39, 1.69, 29.33], [-9.01, 9.69, 54.61], [-3.35, 6.89, 54.57], [-4.97, 7.77, 53.97], [0.77, 5.21, 54.01], [-1.05, 5.26, 54.58], [-6.21, 9.09, 54.58], [-10.3, 4.92, 53.74], [-2.69, 5.36, 53.76], [-6.13, 6.39, 53.19], [-1.61, 1.69, 53.19], [-4.28, 8.28, 52.16], [0.79, 4.42, 52.17], [-2.22, 6.2, 52.04], [-7.78, 9.17, 52.07], [-5.32, 3.01, 51.73], [-9.59, 8.2, 51.7], [-1.76, 1.53, 51.36], [-6.22, 6.66, 51.38], [-2.37, 3.41, 51.18], [-8.06, 5.99, 51.15], [0.05, 1.82, 50.91], [-5.3, 5.09, 50.89], [-9.49, 8.58, 49.87], [-5.48, 2.74, 49.89], [-8.52, 4.55, 49.8], [-1.45, 4.56, 49.86], [-3.02, 5.0, 48.99], [-9.88, 5.54, 49.0], [0.62, 2.01, 48.88], [-5.05, 4.58, 48.91], [-7.11, 5.03, 48.65], [-1.07, 3.11, 48.69], [-0.78, 6.43, 48.44], [-6.82, 8.34, 48.4], [-8.5, 9.44, 48.21], [-2.85, 6.87, 48.18], [-4.87, 6.38, 48.02], [-0.88, 0.65, 48.03], [-2.26, 1.67, 47.31], [-6.48, 6.87, 47.25], [-9.82, 8.1, 47.26], [-5.29, 3.41, 47.24], [-7.91, 9.71, 46.13], [-2.55, 6.32, 46.15], [-5.57, 7.96, 45.88], [0.18, 5.42, 45.95], [-8.96, 4.68, 45.7], [-1.65, 4.72, 45.67], [-5.42, 3.2, 45.4], [1.59, 3.16, 45.43], [-5.96, 5.16, 45.22], [-0.25, 2.46, 45.16], [-3.61, 3.4, 44.97], [-8.97, 6.79, 44.95], [-1.7, 5.02, 43.85], [-9.11, 4.47, 43.86], [-0.68, 0.97, 43.8], [-5.05, 6.24, 43.85], [-6.66, 6.74, 43.08], [-2.05, 1.98, 43.07], [-3.02, 3.67, 42.9], [-8.68, 6.24, 42.93], [0.71, 1.45, 42.67], [-4.71, 4.77, 42.7], [-4.42, 8.09, 42.46], [1.0, 4.76, 42.42], [-0.68, 5.87, 42.23], [-6.48, 8.54, 42.19], [-8.5, 8.04, 42.04], [-4.51, 2.32, 42.05], [-5.89, 3.33, 41.33], [1.34, 3.29, 41.27], [-2.0, 4.52, 41.27], [-8.92, 5.07, 41.26], [-0.09, 6.14, 40.15], [-6.18, 7.98, 40.17], [2.25, 4.38, 39.9], [-3.45, 7.08, 39.97], [-1.15, 1.1, 39.72], [-5.29, 6.38, 39.69], [-9.05, 4.86, 39.42], [-2.04, 4.82, 39.45], [-9.59, 6.82, 39.24], [-3.88, 4.12, 39.18], [-7.25, 5.07, 38.99], [-1.15, 3.22, 38.97], [-5.34, 6.68, 37.87], [-1.29, 0.89, 37.88], [-4.31, 2.63, 37.82], [-8.68, 7.9, 37.87], [1.16, 3.16, 37.1], [-5.69, 3.64, 37.09], [-6.65, 5.34, 36.91], [-0.86, 2.66, 36.95], [-2.92, 3.12, 36.69], [-8.34, 6.43, 36.72], [-8.05, 9.76, 36.48], [-2.63, 6.42, 36.44], [-4.36, 7.49, 36.22], [1.37, 5.02, 36.22], [-0.64, 4.56, 36.22], [-8.14, 3.99, 36.15], [-9.48, 4.98, 35.35], [-2.18, 5.0, 35.29], [-5.73, 6.15, 35.26], [-0.93, 1.7, 35.11], [-3.72, 7.7, 34.24], [1.6, 4.58, 34.17], [-1.18, 6.21, 34.13], [-7.12, 8.7, 34.09], [-4.79, 2.83, 33.93], [-8.99, 8.14, 33.88], [-1.09, 1.3, 33.28], [-5.91, 6.45, 33.41], [-1.25, 3.38, 32.68], [-7.68, 5.77, 33.12], [-10.76, 6.27, 32.83], [-4.88, 4.92, 32.89], [-8.88, 8.15, 32.05], [-4.8, 2.45, 32.09], [-7.35, 3.45, 31.08], [-1.01, 4.88, 31.49], [-2.61, 4.59, 30.42], [-8.7, 4.63, 30.4], [-9.12, 6.2, 31.67], [-4.28, 4.08, 31.18], [-5.93, 4.43, 30.23], [0.16, 4.28, 30.17]], "relaxed_positions_A": [[-8.59, 9.53, 6.83], [-7.16, 7.93, 7.78], [-8.59, 6.2, 8.47], [-7.16, 8.8, 9.86], [-8.59, 5.25, 10.64], [-7.16, 6.91, 11.46], [-8.59, 9.55, 12.78], [-7.16, 7.86, 13.6], [-8.59, 6.18, 14.42], [-7.16, 8.8, 15.76], [-8.59, 5.24, 16.58], [-7.16, 6.93, 17.39], [-8.59, 9.55, 18.73], [-7.16, 7.86, 19.55], [-8.59, 6.18, 20.37], [-7.16, 8.8, 21.71], [-8.59, 5.24, 22.53], [-7.16, 6.93, 23.35], [-8.59, 9.53, 24.68], [-7.15, 7.85, 25.5], [-8.6, 6.18, 26.32], [-7.17, 8.78, 27.7], [-8.6, 5.28, 28.42], [-7.21, 6.97, 29.37], [-8.59, 4.29, 6.83], [-4.3, 7.93, 7.78], [-5.72, 6.2, 8.47], [-7.16, 3.56, 9.86], [-5.72, 5.25, 10.64], [-4.29, 6.91, 11.46], [-8.59, 4.31, 12.78], [-4.3, 7.86, 13.6], [-5.73, 6.18, 14.42], [-7.16, 3.56, 15.76], [-5.73, 5.24, 16.58], [-4.3, 6.93, 17.39], [-8.59, 4.31, 18.73], [-4.3, 7.86, 19.55], [-5.73, 6.18, 20.37], [-7.16, 3.56, 21.71], [-5.73, 5.24, 22.53], [-4.3, 6.93, 23.35], [-8.6, 4.3, 24.68], [-4.29, 7.86, 25.49], [-5.73, 6.17, 26.31], [-7.19, 3.64, 27.57], [-5.77, 5.26, 28.45], [-4.34, 6.97, 29.09], [-5.72, 4.29, 6.83], [-4.3, 2.69, 7.78], [-2.86, 6.2, 8.47], [-4.29, 3.56, 9.86], [-2.86, 5.25, 10.64], [-1.43, 6.91, 11.46], [-5.73, 4.31, 12.78], [-4.3, 2.62, 13.6], [-2.86, 6.18, 14.42], [-4.3, 3.56, 15.76], [-2.86, 5.24, 16.58], [-1.43, 6.93, 17.39], [-5.73, 4.31, 18.73], [-4.3, 2.62, 19.55], [-2.86, 6.18, 20.37], [-4.3, 3.56, 21.71], [-2.86, 5.24, 22.53], [-1.43, 6.93, 23.35], [-5.72, 4.3, 24.68], [-4.29, 2.63, 25.51], [-2.84, 6.19, 26.35], [-4.25, 3.58, 27.67], [-2.81, 5.32, 28.54], [-1.3, 6.99, 29.29], [0.0, 4.29, 6.83], [1.43, 2.69, 7.78], [0.0, 0.96, 8.47], [1.43, 3.56, 9.86], [-11.45, 5.25, 10.64], [-10.02, 6.91, 11.46], [0.0, 4.31, 12.78], [1.43, 2.62, 13.6], [0.0, 0.94, 14.42], [1.43, 3.56, 15.76], [0.0, 0.0, 16.58], [-10.02, 6.93, 17.39], [0.0, 4.31, 18.73], [1.43, 2.62, 19.55], [0.0, 0.94, 20.37], [1.43, 3.56, 21.71], [0.0, 0.0, 22.53], [-10.02, 6.93, 23.35], [-0.0, 4.3, 24.69], [1.44, 2.62, 25.49], [-0.0, 0.94, 26.29], [1.44, 3.54, 27.65], [-0.0, 0.06, 28.35], [-10.07, 6.93, 29.28], [-2.86, 4.29, 6.83], [-1.43, 2.69, 7.78], [0.0, 6.2, 8.47], [-1.43, 3.56, 9.86], [0.0, 5.25, 10.64], [-1.43, 1.67, 11.46], [-2.86, 4.31, 12.78], [-1.43, 2.62, 13.6], [0.0, 6.18, 14.42], [-1.43, 3.56, 15.76], [0.0, 5.24, 16.58], [-1.43, 1.69, 17.39], [-2.86, 4.31, 18.73], [-1.43, 2.62, 19.55], [0.0, 6.18, 20.37], [-1.43, 3.56, 21.71], [0.0, 5.24, 22.53], [-1.43, 1.69, 23.35], [-2.85, 4.31, 24.7], [-1.44, 2.61, 25.51], [0.0, 6.16, 26.32], [-1.43, 3.51, 27.71], [0.02, 5.21, 28.41], [-1.42, 1.64, 29.39], [-9.03, 9.71, 54.69], [-3.37, 6.92, 54.65], [-4.99, 7.8, 54.05], [0.75, 5.23, 54.09], [-1.07, 5.29, 54.66], [-6.23, 9.11, 54.66], [-10.32, 4.95, 53.82], [-2.71, 5.38, 53.84], [-6.15, 6.42, 53.27], [-1.63, 1.71, 53.27], [-4.3, 8.3, 52.24], [0.77, 4.44, 52.25], [-2.24, 6.23, 52.12], [-7.79, 9.19, 52.15], [-5.34, 3.03, 51.81], [-9.61, 8.22, 51.78], [-1.78, 1.56, 51.44], [-6.24, 6.69, 51.46], [-2.39, 3.43, 51.26], [-8.08, 6.02, 51.23], [0.03, 1.84, 50.99], [-5.32, 5.11, 50.97], [-9.51, 8.6, 49.95], [-5.5, 2.76, 49.97], [-8.54, 4.58, 49.88], [-1.47, 4.58, 49.94], [-3.04, 5.02, 49.07], [-9.9, 5.56, 49.08], [0.6, 2.03, 48.96], [-5.07, 4.6, 48.99], [-7.13, 5.05, 48.73], [-1.09, 3.13, 48.77], [-0.8, 6.45, 48.52], [-6.83, 8.36, 48.48], [-8.52, 9.47, 48.29], [-2.87, 6.9, 48.26], [-4.89, 6.4, 48.1], [-0.9, 0.68, 48.11], [-2.28, 1.69, 47.39], [-6.5, 6.89, 47.33], [-9.84, 8.12, 47.34], [-5.31, 3.43, 47.32], [-7.93, 9.74, 46.21], [-2.57, 6.34, 46.23], [-5.59, 7.98, 45.96], [0.16, 5.44, 46.03], [-8.98, 4.7, 45.78], [-1.67, 4.74, 45.75], [-5.44, 3.22, 45.48], [1.57, 3.18, 45.51], [-5.98, 5.18, 45.3], [-0.27, 2.48, 45.24], [-3.63, 3.42, 45.05], [-8.99, 6.82, 45.03], [-1.72, 5.04, 43.93], [-9.13, 4.49, 43.94], [-0.7, 0.99, 43.88], [-5.07, 6.26, 43.94], [-6.68, 6.76, 43.16], [-2.07, 2.0, 43.15], [-3.04, 3.7, 42.98], [-8.7, 6.27, 43.01], [0.69, 1.48, 42.75], [-4.73, 4.79, 42.78], [-4.44, 8.12, 42.54], [0.99, 4.78, 42.5], [-0.7, 5.89, 42.31], [-6.5, 8.56, 42.28], [-8.52, 8.06, 42.12], [-4.53, 2.34, 42.13], [-5.91, 3.35, 41.41], [1.32, 3.31, 41.35], [-2.02, 4.54, 41.36], [-8.94, 5.09, 41.34], [-0.11, 6.16, 40.23], [-6.2, 8.01, 40.25], [2.23, 4.4, 39.98], [-3.47, 7.1, 40.05], [-1.16, 1.12, 39.8], [-5.31, 6.4, 39.77], [-9.07, 4.88, 39.5], [-2.06, 4.84, 39.53], [-9.61, 6.84, 39.32], [-3.9, 4.14, 39.26], [-7.27, 5.09, 39.07], [-1.17, 3.24, 39.05], [-5.36, 6.71, 37.95], [-1.31, 0.91, 37.96], [-4.33, 2.65, 37.9], [-8.7, 7.93, 37.95], [1.14, 3.18, 37.18], [-5.71, 3.67, 37.17], [-6.67, 5.36, 37.0], [-0.88, 2.69, 37.03], [-2.94, 3.14, 36.77], [-8.36, 6.46, 36.8], [-8.07, 9.78, 36.56], [-2.65, 6.45, 36.52], [-4.39, 7.51, 36.31], [1.34, 5.04, 36.29], [-0.67, 4.59, 36.3], [-8.18, 4.0, 36.27], [-9.5, 4.98, 35.44], [-2.19, 5.03, 35.37], [-5.75, 6.16, 35.33], [-0.95, 1.73, 35.19], [-3.76, 7.73, 34.34], [1.58, 4.61, 34.25], [-1.23, 6.25, 34.21], [-7.15, 8.71, 34.2], [-4.84, 2.85, 34.02], [-9.01, 8.18, 33.97], [-1.1, 1.35, 33.36], [-5.92, 6.47, 33.49], [-1.22, 3.41, 32.77], [-7.66, 5.76, 33.19], [-10.77, 6.3, 32.95], [-4.87, 4.98, 32.97], [-8.89, 8.17, 32.15], [-4.88, 2.49, 32.19], [-7.33, 3.49, 31.14], [-1.0, 4.87, 31.53], [-2.61, 4.6, 30.52], [-8.67, 4.66, 30.46], [-9.14, 6.22, 31.76], [-4.28, 4.09, 31.28], [-5.9, 4.45, 30.3], [0.14, 4.24, 30.21]], "largest_force_eV_per_A": 0.026}, "notes_on_the_results": {"warnings": ["MgTe₂O₅'s bare levels, and so the dipole, are those of its partly filled plane, and may be far from a real surface's. So may the line-up, where the crystals hardly bond.", "The joined cell has rearranged, moving an atom of O in MgTe₂O₅ by 1.6 Å, and another search could end elsewhere.", "The crystals have begun to react or mix, and the values include that. These atoms have lost at least half of their shortest bonds to their own crystal, and are bonded to the other: 1 O of MgTe₂O₅ (from Mg to Fe).", "In the joined cell, through much of the slab of MgTe₂O₅, some distances between neighbours have changed by about 0.3 Å beyond any strain, so it may no longer have the structure that is named."]}, "run_times": ["structure search with the learned potential PET-MAD and D3 (248 atoms): 1,267 s on 16 vCPUs (AMD EPYC).", "r²SCAN+rVV10 potentials and edges of a bulk crystal in our DFT code, 2 runs (6 to 32 atoms): 8 to 11 s each on 16 vCPUs (AMD EPYC).", "HSE06 band edges of a bulk crystal in our DFT code (6 atoms): 8 s on 16 vCPUs (AMD EPYC).", "HSE06 band edges of a bulk crystal in our DFT code (32 atoms): 12 s on 60 vCPUs (AMD EPYC).", "r²SCAN+rVV10 relaxation of a slab in our DFT code, 3 runs (120 to 248 atoms): 212 to 3,175 s each on 16 vCPUs (AMD EPYC).", "r²SCAN+rVV10 single point of a slab in our DFT code, 3 runs (120 to 248 atoms): 68 to 524 s each on 16 vCPUs (AMD EPYC)."]}